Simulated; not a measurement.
{"reaction": "W(NH2)2F4 + NH3 → W(NH2)3F3 + HF", "what": "Protolysis in the gas: the NH2 of NH3 takes the place of F on W, and that leaves with its H.", "about": "One reaction of two uncharged molecules in the gas. The first is a precursor for atomic layer or chemical vapour deposition, a fragment of one or the product of its earlier exchanges, and the other a co-reactant, etchant, by-product or radical that it may meet. Such reactions run where doses overlap, and are only analogues of those on a surface. The reaction was listed by rule, so the same pair may react faster in another way, and its molecules may never have been made. Each is taken as a monomer, though some, such as BH3 and many of Al's, dimerise. Formulas show which atoms are joined, and no multiple bonds.", "method": {"program": "PySCF 2.15.1, in Gaussian basis sets with density fitting. Elements beyond Kr have scalar-relativistic core potentials, and lighter ones no relativity.", "search": "The learned potential OrbMol-v2 searched each molecule's shapes, conformers and spins. It sought the path from random guesses with the bonds half made, and by drawing the free molecules together, and followed each saddle down on both sides. Isomers of one complex are taken to interconvert freely.", "structures": "The lowest few forms of each molecule and the lowest path's saddles were relaxed in ωB97X-D3(BJ), in def2-TZVP with def2-SVP on C and H. So were that path's intermediates, and the reactants' complex and the deepest one where the potential binds them by over 34 kJ/mol, in one whole spin. That functional also gave the harmonic vibrations (by finite differences), the dipoles, the Mayer bond orders and the Hirshfeld charges, whose free atoms are spherical, spin-restricted Hartree–Fock ones.", "energies": "Single points on those structures in def2-TZVPD, with no counterpoise correction. ωB97M-V is the main method, and each molecule has the spin that is lowest in it. Open shells are unrestricted, and so is a singlet saddle, pair's complex or molecule with a partly filled d shell, where ωB97X-D3(BJ) finds that lower. Those states were tested for stability only in that functional, from which the others start. The d⁰ molecules of Cr, Ru and Os were tested too, unless a doubt says otherwise, but are taken as open shells only where all four functionals prefer that by 8 kJ/mol or more, since exact exchange favours it. Other singlet molecules are restricted and untested. r²SCAN has no exact exchange, and usually puts barriers too low. Spin–orbit coupling is left out, but for the levels of free O, OH and halogen atoms, which are from separate first-order PBE0 runs in our DFT code.", "CCSD(T)": "On restricted Hartree–Fock orbitals with a frozen core, in def2-TZVPP, plus MP2's change on going to def2-QZVPP. It isn't extrapolated to a complete basis. Transition metals' outer s and p shells, and the d shells of Ga to Br and In to I, are correlated in these valence bases with no counterpoise correction, which overbinds their saddles and complexes (by up to 26 kJ/mol, or 39%, in a few tests in MP2).", "thermal_terms": "Ideal gases at 1 bar, of rigid rotors with unscaled harmonic vibrations, each in one conformer. The entropy of modes under about 100 cm⁻¹ is damped by Grimme's formula. All the methods share these terms.", "rates": "Transition-state theory from the free reactants over each saddle, with Eckart's tunnelling. That is in series with their meeting, as hard spheres 5 Å across, and with the products' parting, by detailed balance with such a meeting (or for a single product, with its falling apart at kT/h). They're forward rates, in the limit of high pressure, with any complex in a steady state. An error of 10 kJ/mol changes one eightfold at 300 °C. The shared entropies' error can be tenfold too, and isn't in the spread."}, "known_errors": ["Against measurements on small molecules, ωB97M-V missed three of our five marks. Its reaction enthalpies are off by 7 kJ/mol on average (8%) in 27 cases with no transition metal, which passed, and by 20 (24%) in 14 with one, which missed. Its 16 rates of abstraction are off threefold on average, which passed. Its 12 other rates are off twentyfold, and their changes between like cases by 106%, which missed. The worst are its only two of transition metals: Ti(NMe2)4 with NH3 is ten million times too slow, for no known reason, and Fe(CO)4 with H2, which changes spin, 20,000 times too fast. Its 20 activation energies are off by 7 kJ/mol (42%), which missed. In that order CCSD(T), which lacks that Ti case, is off by 6%, 16%, elevenfold, eightfold and 21%. Four more cases have no calculated rate. Nearly all the rates are of silanes and germanes, and none is of Mo, W, Ru, Rh or Ir, nor of an exchange between centres, a silylation, an addition to an oxo or a transfer of O.", "In 47 random cases with a rate, most of them small, a separate search from other random starts gave one over ten times higher in 1 (2%), by 300,000 times, and over ten times lower in 2.", "DFT refines only the potential's lowest saddle for a stage, unless that fails. "], "molecules": {"W(NH2)2F4": {"spin": "singlet", "reacting_bonds": ["W–F 1.88 Å, order 0.96"], "charges_e": ["W +0.86"], "dipole_D": 5.47, "symmetry_number": 1}, "NH3": {"spin": "singlet", "reacting_bonds": ["H–N 1.01 Å, order 1.00"], "dipole_D": 1.7, "symmetry_number": 3}, "W(NH2)3F3": {"spin": "singlet", "reacting_bonds": ["W–N 1.94 Å, order 1.34"], "charges_e": ["W +0.80"], "dipole_D": 6.72, "symmetry_number": 3}, "HF": {"spin": "singlet", "reacting_bonds": ["H–F 0.93 Å, order 0.97"], "dipole_D": 1.9, "symmetry_number": 1}}, "reaction_enthalpy_at_298_K_kJ_mol": {"ωB97M-V": 46.8, "PW6B95-D3(BJ)": 44.0, "PBE0-D3(BJ)": 41.5, "r²SCAN-D4": 54.5, "CCSD(T)": 33.4, "range": "21.1 kJ/mol, 48% of their mean size", "signs": "agree"}, "of_which_zero_point_kJ_mol": -1.0, "reaction_entropy_at_298_K_J_mol_K": -18.1, "ωB97M-V_reaction_free_energy_at_1_bar_kJ_mol": {"100 °C": 53.3, "200 °C": 54.6, "300 °C": 55.7, "400 °C": 56.6}, "paths": [{"whole_spin": "singlet", "tries": 184, "path": "The lowest found. A lower one may exist.", "stages": [{"imaginary_mode_cm-1": "149i", "enthalpy_over_the_free_reactants_at_298_K_kJ_mol": {"ωB97M-V": 70.0, "PW6B95-D3(BJ)": 71.2, "PBE0-D3(BJ)": 65.8, "r²SCAN-D4": 66.3, "CCSD(T)": 64.4, "range": "6.8 kJ/mol, 10% of their mean size", "signs": "agree"}, "of_which_zero_point_kJ_mol": 8.0, "entropy_at_298_K_J_mol_K": -167.7, "parting": ["W–F 2.58 Å, order 0.22", "H–N 1.51 Å, order 0.22"], "forming": ["W–N 2.09 Å, order 0.86", "H–F 1.01 Å, order 0.74"], "charge_on_the_first_reactants_atoms_e": -0.09, "structure_Å": "W 0.00 0.00 0.00; F 0.53 -0.31 -1.76; F 0.22 -0.19 1.84; F -0.75 -1.73 0.00; F 1.86 -1.77 0.22; N -1.90 0.34 -0.19; H -2.49 -0.47 -0.20; H -2.40 1.21 -0.29; N -0.15 1.95 -0.07; H -1.01 2.48 -0.14; H 0.65 2.57 -0.02; N 1.99 0.63 0.15; H 2.38 1.09 -0.67; H 2.27 -0.85 0.22; H 2.24 1.15 0.98"}], "lowest_complexes_found": [{"what": "the reactants' complex", "enthalpy_over_the_free_reactants_at_298_K_kJ_mol": {"ωB97M-V": -58.6, "PW6B95-D3(BJ)": -58.9, "PBE0-D3(BJ)": -55.1, "r²SCAN-D4": -57.4, "range": "3.8 kJ/mol, 7% of their mean size", "signs": "agree"}, "entropy_at_298_K_J_mol_K": -154.9, "parting": ["W–F 1.95 Å, order 0.81", "H–N 1.01 Å, order 0.96"], "forming": ["W–N 2.31 Å, order 0.45", "H–F 2.21 Å, order 0.00"], "charge_on_the_first_reactants_atoms_e": -0.26}]}], "rates": {"°C": [100, 200, 300, 400], "log10_rate_constant_cm3_per_molecule_and_s": {"ωB97M-V": [-25.0, -22.7, -21.3, -20.2], "PW6B95-D3(BJ)": [-25.1, -22.9, -21.4, -20.3], "PBE0-D3(BJ)": [-24.4, -22.3, -20.9, -19.9], "r²SCAN-D4": [-24.5, -22.3, -20.9, -19.9], "CCSD(T)": [-24.2, -22.1, -20.7, -19.8], "range": [0.9, 0.8, 0.7, 0.5]}, "ωB97M-V_log10_chance_per_collision": [-15.7, -13.5, -12.1, -11.1], "ωB97M-V_limited_at_300_°C_by": "a saddle", "ωB97M-V_tunnelling_factor_at_the_highest_saddle": [1.0, 1.0, 1.0, 1.0]}, "run_times": ["search over shapes, conformers and spins, with the learned potential OrbMol-v2, 4 runs (2 to 13 atoms): 12 to 46 s each on 4 vCPUs (AMD EPYC).", "ωB97X-D3(BJ) relaxations and vibrations, and single points in four functionals, in PySCF, 2 runs (11 to 13 atoms): 820 to 1,450 s each on 8 vCPUs (AMD EPYC).", "ωB97X-D3(BJ) relaxations and vibrations, and single points in four functionals, in PySCF, 2 runs (2 to 4 atoms): 10 to 16 s each on 4 vCPUs (AMD EPYC).", "search for a reaction's path, with the learned potential OrbMol-v2, 2 runs (15 atoms): 250 to 371 s each on 16 vCPUs (AMD EPYC, Intel Xeon).", "ωB97X-D3(BJ) saddle search and vibrations, and single points in four functionals, in PySCF (15 atoms): 916 s on 8 vCPUs (AMD EPYC).", "ωB97X-D3(BJ) relaxation of a complex, its vibrations, and single points in four functionals, in PySCF (15 atoms): 1,217 s on 8 vCPUs (AMD EPYC).", "CCSD(T) in a triple-zeta basis, and MP2 in that and a quadruple-zeta one, in PySCF (15 atoms): 3,970 s on 32 vCPUs (AMD EPYC).", "CCSD(T) in a triple-zeta basis, and MP2 in that and a quadruple-zeta one, in PySCF, 2 runs (11 to 13 atoms): 1,819 to 2,108 s each on 16 vCPUs (AMD EPYC, Intel Xeon).", "CCSD(T) in a triple-zeta basis, and MP2 in that and a quadruple-zeta one, in PySCF, 2 runs (2 to 4 atoms): 4 to 8 s each on 4 vCPUs (AMD EPYC)."]}